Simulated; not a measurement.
{"series": "Pairs of Zn on a site of Ga with a defect on a site of Ga in β-Ga2O3, at the charge 0", "what_changes": "the partner", "about": "These values are gathered from the members' own records, and the series may have further members that aren't given here. A pair of members is compared in the methods that have both. The methods disagree on it if two put it in opposite orders, each by more than any stated margin, and it's otherwise too close to tell if one is within that margin. Signs are counted likewise. A percentage is null where the mean size is within the margin. Agreement between methods doesn't show that they're right.", "quantities": [{"quantity": "the relaxation volume, in Å³", "methods_and_checks": ["Plane-wave PAW DFT, from supercells' stresses, with each method on its own lattice. Against measurements, and as a share of their mean size, HSE06 missed the volumes of 12 dopants in Si, Ge, GaAs and diamond by 20% on average, the pressure shifts of 16 levels in Si, Ge, GaAs and InP by 19%, and the traceless dipoles of 6 defects in Si and diamond by 26%, with every clear sign right. Most of those levels' shifts are largely the band's own. No other host was checked, and so no oxide or nitride."], "members": [{"member": "Be on a site of Ga", "HSE06": 1.0, "DD-r²SCAN": 0.7, "r²SCAN": 0.4}, {"member": "Fe on a site of Ga", "HSE06": 1.5, "DD-r²SCAN": 1.8, "r²SCAN": 1.3}, {"member": "Ge on a site of Ga", "HSE06": 1.6, "DD-r²SCAN": 1.4, "r²SCAN": 1.4}, {"member": "Hf on a site of Ga", "HSE06": 11.7, "DD-r²SCAN": 11.6, "r²SCAN": 11.3}, {"member": "Li on a site of Ga", "HSE06": 8.2, "DD-r²SCAN": 7.9, "r²SCAN": 7.7}, {"member": "Mg on a site of Ga", "HSE06": 8.4, "DD-r²SCAN": 8.3, "r²SCAN": 7.0}, {"member": "Si on a site of Ga", "HSE06": -2.2, "DD-r²SCAN": -2.2, "r²SCAN": -2.4}, {"member": "Sn on a site of Ga", "HSE06": 9.8, "DD-r²SCAN": 9.6, "r²SCAN": 9.7, "HSEsol": 9.4}, {"member": "Ti on a site of Ga", "HSE06": 4.7, "DD-r²SCAN": 4.8, "r²SCAN": 4.7}, {"member": "Zn on a site of Ga", "HSE06": 9.0, "DD-r²SCAN": 8.6, "r²SCAN": 8.4}, {"member": "Zr on a site of Ga", "HSE06": 12.2, "DD-r²SCAN": 12.2, "r²SCAN": 12.0}], "agreement": {"margin": 0.7, "all methods": {"on_each_member's_sign": {"agree": 10, "disagree": 0, "too_close_to_tell": 1}, "on_each_pair's_order": {"agree": 48, "disagree": 0, "too_close_to_tell": 7}}, "DD-r²SCAN against HSE06": {"on_each_member's_sign": {"agree": 10, "disagree": 0, "too_close_to_tell": 1}, "on_each_pair's_order": {"agree": 48, "disagree": 0, "too_close_to_tell": 7}, "mean_difference": -0.109, "mean_absolute_difference_as_percent_of_the_mean_size": 2.8, "mean_absolute_difference_in_changes_between_members_as_percent_of_their_mean_size": 4.1}, "r²SCAN against HSE06": {"on_each_member's_sign": {"agree": 10, "disagree": 0, "too_close_to_tell": 1}, "on_each_pair's_order": {"agree": 48, "disagree": 0, "too_close_to_tell": 7}, "mean_difference": -0.4, "mean_absolute_difference_as_percent_of_the_mean_size": 6.3, "mean_absolute_difference_in_changes_between_members_as_percent_of_their_mean_size": 7.0}}}]}